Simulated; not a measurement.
{"material": "F-43m BN(110) on C2/c Nb₂O₅(100)", "family": "junctions of semiconductors and insulators", "design": {"substrate": "Nb2O5", "film": "BN F-43m", "fit": 1}, "method": "One abrupt interface between two stoichiometric slabs in vacuum, at 0 K, with the film strained to the substrate. Indices are on the axes of each space group's standard setting. Each crystal was relaxed beforehand in r²SCAN+rVV10 in VASP. The learned potential PET-MAD ranked its faces and endings, and with D3 chose the arrangement, and but for magnetic metals and some other magnets set the film's thinning and inner displacements and each slab's far face, which DFT holds as they are. r²SCAN+rVV10 in our DFT code (PAW, 480 eV, dipole correction) relaxed up to 6 Å on each side of the interface, and the same atoms of each slab alone, for up to three pairs of endings. The values are those of the pair with the highest work of separation less the cost of its two cuts, which is the potential's less what the bare slabs gain in DFT. Band edges are those of the unstrained bulk crystals in HSE06, plus any spin–orbit shift from r²SCAN in VASP, lined up by the atoms' potentials in each slab's middle, and followed to the interface along any field there.", "check_against_measurements": {"summary": "The valence offsets were compared with published measurements on 103 pairs, whatever face was measured, and the conduction offsets on 40, many of them derived from measured gaps. They were 0.91 and 0.93 eV off (root mean square). Half of the valence offsets were within 0.38 eV, but 19 missed by over 1 eV, and the worst by 3.9 eV. Sorted afterwards, those with a face that is said to be made neutral by a partly filled plane, or with a warning of a field, did no better than predicting no change, and those with a gap of over 6 eV were about 1.2 eV off. The work and the dipole are unchecked. About a fifth of the library was added after this comparison: most of its magnets, ordered alloys and semimetals, every crystal of over 24 atoms, and those with Pr, Nd or a noble gas.", "properties": {"valence offset": {"bar": "missed, with a mean error in a change of 0.92 eV, against a bar of 0.35 and 1.76 for predicting no change", "least_change_taken_as_resolved": "0.95 eV"}, "conduction offset": {"bar": "missed, with a mean error in a change of 0.70 eV, against a bar of 0.35 and 1.42 for predicting no change", "least_change_taken_as_resolved": "0.95 eV"}}}, "known_limit": "Our DFT code often warns that a k-mesh, which is shifted off Γ, lacks the crystal's symmetry. For 107 bulk crystals with that warning, the HSE06 gaps were within 0.1 eV of VASP's. Its effect on the slabs is untested.", "warnings": ["Nothing tests how far the two crystals would react in time, or whether this interface could be grown. Other faces, endings or oxygen contents can give very different values."], "caution": "Some of these results are doubtful; see the notes after them.", "substrate": {"formula": "Nb2O5", "space_group": "C2/c", "lattice_lengths_A": [12.77, 4.868, 5.545], "face": "(100)", "cells_in_the_ending": 1, "outer_planes_before_relaxing": "O₂, Nb₂ at 0.8 Å, O₂ at 1.2 Å, O₂ at 2.5 Å", "on_the_relaxed_bare_face": "each element's outermost atom lies at a depth of 0.0 Å for O and 0.8 Å for Nb", "hse06_gap_eV": 4.11, "r2scan_rvv10_gap_without_spin_orbit_coupling_eV": 3.09, "spin_orbit_coupling_included": true, "bare_ionisation_energy_eV": 8.77, "bare_electron_affinity_eV": 4.67}, "film": {"formula": "BN", "space_group": "F-43m", "lattice_lengths_A": [3.611, 3.611, 3.611], "face": "(110)", "cells_in_the_ending": 1, "outer_planes_before_relaxing": "BN, BN at 1.3 Å, BN at 2.6 Å", "on_the_relaxed_bare_face": "each element's outermost atom lies at a depth of 0.0 Å for N and 0.2 Å for B", "note": "The lattice lengths are the unstrained crystal's, and the bare levels the strained film's.", "hse06_gap_eV": 5.79, "r2scan_rvv10_gap_without_spin_orbit_coupling_eV": 4.96, "spin_orbit_coupling_included": false, "bare_ionisation_energy_eV": 7.86, "bare_electron_affinity_eV": 2.07}, "fit": "6 cells of BN(110) on 2 of Nb₂O₅(100), with [1-10] along [010], in 54.0 Å² and 216 atoms; the film is strained by +2.4% and −4.7% in the plane and −0.4% along its normal", "values": {"valence_offset_eV": 1.84, "conduction_offset_eV": 3.53, "work_of_separation_J_per_m2": 1.1, "shortest_distance_across_A": 1.47, "interface_dipole_eV": 0.93, "alignment": "staggered (type II), with the lower conduction edge in Nb₂O₅ and the higher valence edge in BN"}, "standard_errors": {}, "definitions": {"valence_offset_eV": "The film's valence edge less the substrate's.", "conduction_offset_eV": "The film's conduction edge less the substrate's.", "work_of_separation_J_per_m2": "The energy to part the interface into two relaxed slabs, with the film still strained.", "shortest_distance_across_A": "The shortest distance between an atom of the substrate and one of the film.", "interface_dipole_eV": "How far joining raises the film's levels against the substrate's, from where a common vacuum level puts them."}, "search": ["the learned potential PET-MAD, with D3's dispersion, relaxed 32 placings, and has a work of separation of 1.25 J/m² for this one", "Nb₂O₅ ends, before relaxing and in one cell of its face, in O₂, Nb₂ at 0.8 Å, O₂ at 1.2 Å, O₂ at 2.5 Å", "BN ends, before relaxing and in one cell of its face, in BN, BN at 1.3 Å, BN at 2.6 Å"], "other_endings": [], "bonding": "shortest distance across 1.47 Å (B–O, the film's atom first); contacts within 1.17 times their covalent radii and 0.7 Å of both atoms' shortest: B–O 5.6 per nm² at 1.47–1.57 Å, N–Nb 5.6 per nm² at 2.19–2.46 Å", "structure": {"cell_A": [[4.868, 0.0, 0.0], [0.0, 11.089, 0.0], [0.0, 0.0, 44.8]], "symbols": "O O Nb Nb O O O O O O Nb Nb O O O O Nb Nb O O O O O O Nb Nb O O O O Nb Nb O O O O O O Nb Nb O O O O Nb Nb O O O O O O Nb Nb O O O O Nb Nb O O O O O O Nb Nb O O O O Nb Nb O O O O O O Nb Nb O O B N B N B N B N B N B N B N B N B N B N B N B N B N B N B N B N B N B N B N B N B N B N B N B N B N B N B N B N B N B N B N B N B N B N B N B N B N B N B N B N B N B N B N B N B N B N B N B N B N B N B N B N B N B N B N B N B N B N B N B N B N B N B N B N B N B N", "substrate_atoms": 84, "positions_from_the_learned_potential_A": [[0.14, 5.12, 6.51], [4.73, 2.35, 6.5], [1.08, 3.54, 7.3], [3.78, 0.77, 7.31], [2.33, 2.12, 7.29], [2.54, 4.9, 7.29], [4.35, 0.87, 9.1], [0.51, 3.64, 9.1], [2.71, 2.78, 10.43], [2.15, 5.55, 10.43], [3.68, 1.32, 10.83], [1.18, 4.09, 10.83], [4.52, 4.97, 11.64], [0.35, 2.2, 11.64], [2.79, 1.14, 12.73], [2.08, 3.91, 12.73], [3.61, 4.81, 13.55], [1.26, 2.03, 13.55], [4.59, 3.34, 13.93], [0.28, 0.57, 13.93], [1.95, 2.5, 15.27], [2.92, 5.27, 15.27], [0.28, 4.43, 16.61], [4.59, 1.66, 16.61], [1.26, 2.97, 16.99], [3.61, 0.19, 16.99], [2.08, 1.09, 17.81], [2.79, 3.86, 17.81], [0.37, 2.78, 18.9], [4.49, 11.08, 18.93], [1.21, 0.86, 19.62], [3.68, 3.67, 19.61], [2.09, 4.99, 20.1], [2.73, 2.24, 20.11], [4.3, 4.28, 21.32], [0.6, 1.21, 21.34], [1.98, 0.03, 23.28], [1.52, 3.19, 23.03], [3.27, 3.98, 22.86], [0.65, 1.57, 23.18], [3.78, 2.11, 22.89], [4.39, 4.33, 24.26], [0.14, 10.67, 6.51], [4.73, 7.89, 6.5], [1.08, 9.08, 7.3], [3.78, 6.31, 7.31], [2.33, 7.67, 7.29], [2.54, 10.44, 7.29], [4.35, 6.41, 9.1], [0.51, 9.19, 9.1], [2.71, 8.32, 10.43], [2.15, 0.01, 10.43], [3.68, 6.86, 10.83], [1.18, 9.64, 10.83], [4.52, 10.52, 11.64], [0.35, 7.74, 11.64], [2.79, 6.69, 12.73], [2.08, 9.46, 12.73], [3.61, 10.35, 13.55], [1.26, 7.58, 13.55], [4.59, 8.89, 13.93], [0.28, 6.12, 13.93], [1.95, 8.04, 15.27], [2.92, 10.82, 15.27], [0.28, 9.97, 16.61], [4.59, 7.2, 16.61], [1.26, 8.51, 16.99], [3.61, 5.74, 16.99], [2.08, 6.63, 17.81], [2.79, 9.4, 17.81], [0.32, 8.36, 18.98], [4.5, 5.59, 18.89], [1.15, 6.47, 19.72], [3.67, 9.23, 19.83], [2.15, 10.48, 20.1], [2.68, 7.76, 20.16], [4.1, 9.67, 21.76], [0.39, 6.88, 21.53], [2.3, 5.63, 23.06], [2.09, 8.39, 23.26], [3.31, 9.92, 23.46], [0.98, 6.96, 23.29], [4.48, 7.93, 24.27], [4.43, 0.23, 24.37], [4.44, 5.01, 38.07], [0.79, 5.71, 38.3], [0.79, 6.68, 37.08], [4.44, 7.58, 37.06], [4.44, 8.53, 35.74], [0.79, 5.75, 35.76], [0.79, 6.67, 34.5], [4.44, 7.6, 34.5], [4.44, 4.83, 33.23], [0.79, 5.75, 33.23], [0.79, 6.67, 31.95], [4.44, 7.6, 31.95], [4.44, 8.52, 30.68], [0.79, 5.75, 30.68], [0.79, 6.67, 29.41], [4.44, 7.6, 29.41], [4.44, 8.52, 28.15], [0.79, 5.75, 28.14], [0.78, 6.7, 26.85], [4.44, 7.6, 26.88], [4.48, 8.55, 25.62], [0.8, 5.82, 25.57], [4.44, 1.32, 38.07], [0.79, 2.01, 38.3], [0.79, 2.98, 37.08], [4.44, 3.88, 37.06], [4.44, 4.83, 35.74], [0.79, 2.06, 35.76], [0.79, 2.98, 34.5], [4.44, 3.91, 34.5], [4.44, 1.13, 33.23], [0.79, 2.06, 33.23], [0.79, 2.98, 31.95], [4.44, 3.91, 31.95], [4.44, 4.83, 30.68], [0.79, 2.06, 30.68], [0.79, 2.98, 29.41], [4.44, 3.91, 29.41], [4.44, 4.82, 28.12], [0.79, 2.07, 28.13], [0.76, 2.99, 26.78], [4.44, 3.91, 26.82], [4.42, 4.97, 25.56], [0.76, 1.96, 25.56], [4.44, 8.71, 38.07], [0.79, 9.4, 38.3], [0.79, 10.38, 37.08], [4.44, 0.19, 37.06], [4.44, 1.13, 35.74], [0.79, 9.45, 35.76], [0.79, 10.37, 34.5], [4.44, 0.21, 34.5], [4.44, 8.52, 33.23], [0.79, 9.45, 33.23], [0.79, 10.37, 31.95], [4.44, 0.21, 31.95], [4.44, 1.13, 30.68], [0.79, 9.45, 30.68], [0.79, 10.37, 29.41], [4.44, 0.21, 29.41], [4.44, 1.14, 28.14], [0.79, 9.45, 28.18], [0.78, 10.37, 26.87], [4.43, 0.18, 26.89], [4.39, 1.1, 25.62], [0.81, 9.41, 25.72], [2.01, 5.01, 38.07], [3.22, 5.71, 38.3], [3.22, 6.68, 37.08], [2.0, 7.58, 37.06], [2.01, 8.53, 35.74], [3.22, 5.75, 35.76], [3.22, 6.67, 34.5], [2.01, 7.6, 34.5], [2.01, 4.83, 33.23], [3.22, 5.75, 33.23], [3.22, 6.67, 31.95], [2.01, 7.6, 31.95], [2.01, 8.52, 30.68], [3.22, 5.75, 30.68], [3.22, 6.67, 29.41], [2.01, 7.6, 29.41], [2.0, 8.53, 28.18], [3.22, 5.75, 28.17], [3.24, 6.69, 26.87], [2.01, 7.6, 26.9], [2.0, 8.72, 25.91], [3.21, 5.79, 25.69], [2.01, 1.32, 38.07], [3.22, 2.01, 38.3], [3.22, 2.98, 37.08], [2.0, 3.88, 37.06], [2.01, 4.83, 35.74], [3.22, 2.06, 35.76], [3.22, 2.98, 34.5], [2.01, 3.91, 34.5], [2.01, 1.13, 33.23], [3.22, 2.06, 33.23], [3.22, 2.98, 31.95], [2.01, 3.91, 31.95], [2.01, 4.83, 30.68], [3.22, 2.06, 30.68], [3.22, 2.98, 29.41], [2.01, 3.91, 29.41], [2.01, 4.83, 28.16], [3.22, 2.07, 28.15], [3.23, 2.99, 26.79], [1.99, 3.9, 26.81], [2.01, 5.08, 25.85], [3.2, 1.99, 25.65], [2.01, 8.71, 38.07], [3.22, 9.4, 38.3], [3.22, 10.38, 37.08], [2.0, 0.19, 37.06], [2.01, 1.13, 35.74], [3.22, 9.45, 35.76], [3.22, 10.37, 34.5], [2.01, 0.21, 34.5], [2.01, 8.52, 33.23], [3.22, 9.45, 33.23], [3.22, 10.37, 31.95], [2.01, 0.21, 31.95], [2.01, 1.13, 30.68], [3.22, 9.45, 30.68], [3.22, 10.37, 29.41], [2.01, 0.21, 29.41], [2.01, 1.14, 28.16], [3.22, 9.45, 28.16], [3.23, 10.38, 26.87], [2.0, 0.19, 26.88], [2.0, 1.3, 25.87], [3.23, 9.42, 25.64]], "relaxed_positions_A": [[0.14, 5.12, 6.51], [4.73, 2.35, 6.5], [1.08, 3.54, 7.3], [3.78, 0.77, 7.31], [2.33, 2.12, 7.29], [2.54, 4.9, 7.29], [4.35, 0.87, 9.1], [0.51, 3.64, 9.1], [2.71, 2.78, 10.43], [2.15, 5.55, 10.43], [3.68, 1.32, 10.83], [1.18, 4.09, 10.83], [4.52, 4.97, 11.64], [0.35, 2.2, 11.64], [2.79, 1.14, 12.73], [2.08, 3.91, 12.73], [3.61, 4.81, 13.55], [1.26, 2.03, 13.55], [4.59, 3.34, 13.93], [0.28, 0.57, 13.93], [1.95, 2.5, 15.27], [2.92, 5.27, 15.27], [0.28, 4.43, 16.61], [4.59, 1.66, 16.61], [1.26, 2.97, 16.99], [3.61, 0.19, 16.99], [2.08, 1.09, 17.81], [2.79, 3.86, 17.81], [0.37, 2.78, 18.88], [4.49, 11.08, 18.93], [1.2, 0.88, 19.66], [3.7, 3.69, 19.61], [2.11, 5.01, 20.1], [2.73, 2.25, 20.09], [4.32, 4.29, 21.3], [0.61, 1.23, 21.34], [1.96, 0.04, 23.24], [1.54, 3.18, 23.02], [3.28, 4.0, 22.86], [0.65, 1.6, 23.24], [3.8, 2.11, 22.83], [4.42, 4.36, 24.23], [0.14, 10.67, 6.51], [4.73, 7.89, 6.5], [1.08, 9.08, 7.3], [3.78, 6.31, 7.31], [2.33, 7.67, 7.29], [2.54, 10.44, 7.29], [4.35, 6.41, 9.1], [0.51, 9.19, 9.1], [2.71, 8.32, 10.43], [2.15, 0.01, 10.43], [3.68, 6.86, 10.83], [1.18, 9.64, 10.83], [4.52, 10.52, 11.64], [0.35, 7.74, 11.64], [2.79, 6.69, 12.73], [2.08, 9.46, 12.73], [3.61, 10.35, 13.55], [1.26, 7.58, 13.55], [4.59, 8.89, 13.93], [0.28, 6.12, 13.93], [1.95, 8.04, 15.27], [2.92, 10.82, 15.27], [0.28, 9.97, 16.61], [4.59, 7.2, 16.61], [1.26, 8.51, 16.99], [3.61, 5.74, 16.99], [2.08, 6.63, 17.81], [2.79, 9.4, 17.81], [0.32, 8.37, 18.97], [4.51, 5.59, 18.88], [1.14, 6.49, 19.77], [3.69, 9.25, 19.87], [2.15, 10.48, 20.09], [2.68, 7.77, 20.15], [4.12, 9.65, 21.75], [0.4, 6.87, 21.53], [2.3, 5.62, 23.05], [2.1, 8.36, 23.31], [3.29, 9.94, 23.49], [0.96, 6.94, 23.35], [4.49, 7.96, 24.26], [4.4, 0.23, 24.35], [4.43, 5.05, 38.06], [0.78, 5.74, 38.29], [0.78, 6.71, 37.08], [4.43, 7.61, 37.06], [4.43, 8.56, 35.74], [0.78, 5.79, 35.75], [0.78, 6.7, 34.49], [4.43, 7.63, 34.49], [4.43, 4.86, 33.22], [0.78, 5.78, 33.22], [0.78, 6.7, 31.95], [4.43, 7.63, 31.95], [4.43, 8.55, 30.68], [0.78, 5.78, 30.68], [0.78, 6.7, 29.41], [4.43, 7.63, 29.41], [4.44, 8.55, 28.14], [0.78, 5.78, 28.12], [0.78, 6.74, 26.84], [4.44, 7.63, 26.86], [4.48, 8.58, 25.62], [0.81, 5.84, 25.55], [4.43, 1.35, 38.06], [0.78, 2.04, 38.29], [0.78, 3.01, 37.08], [4.43, 3.91, 37.06], [4.43, 4.86, 35.74], [0.78, 2.09, 35.75], [0.78, 3.01, 34.49], [4.43, 3.94, 34.49], [4.43, 1.16, 33.22], [0.78, 2.09, 33.22], [0.78, 3.01, 31.95], [4.43, 3.94, 31.95], [4.43, 4.86, 30.68], [0.78, 2.09, 30.68], [0.78, 3.01, 29.41], [4.43, 3.94, 29.41], [4.43, 4.85, 28.12], [0.78, 2.1, 28.11], [0.76, 3.03, 26.77], [4.44, 3.94, 26.8], [4.42, 4.99, 25.56], [0.76, 1.97, 25.52], [4.43, 8.74, 38.06], [0.78, 9.43, 38.29], [0.78, 10.41, 37.08], [4.43, 0.22, 37.06], [4.43, 1.16, 35.74], [0.78, 9.48, 35.75], [0.78, 10.4, 34.49], [4.43, 0.24, 34.49], [4.43, 8.55, 33.22], [0.78, 9.48, 33.22], [0.78, 10.4, 31.95], [4.43, 0.24, 31.95], [4.43, 1.16, 30.68], [0.78, 9.48, 30.68], [0.78, 10.4, 29.41], [4.43, 0.24, 29.41], [4.43, 1.17, 28.13], [0.78, 9.49, 28.16], [0.78, 10.4, 26.85], [4.43, 0.21, 26.87], [4.38, 1.13, 25.63], [0.81, 9.45, 25.68], [2.0, 5.05, 38.06], [3.22, 5.74, 38.29], [3.22, 6.71, 37.08], [2.0, 7.61, 37.06], [2.0, 8.56, 35.74], [3.22, 5.79, 35.75], [3.22, 6.7, 34.49], [2.0, 7.63, 34.49], [2.0, 4.86, 33.22], [3.22, 5.78, 33.22], [3.22, 6.7, 31.95], [2.0, 7.63, 31.95], [2.0, 8.55, 30.68], [3.22, 5.78, 30.68], [3.22, 6.7, 29.41], [2.0, 7.63, 29.41], [2.0, 8.57, 28.18], [3.21, 5.78, 28.15], [3.23, 6.73, 26.85], [2.01, 7.63, 26.88], [1.99, 8.74, 25.89], [3.2, 5.81, 25.66], [2.0, 1.35, 38.06], [3.22, 2.04, 38.29], [3.22, 3.01, 37.08], [2.0, 3.91, 37.06], [2.0, 4.86, 35.74], [3.22, 2.09, 35.75], [3.22, 3.01, 34.49], [2.0, 3.94, 34.49], [2.0, 1.16, 33.22], [3.22, 2.09, 33.22], [3.22, 3.01, 31.95], [2.0, 3.94, 31.95], [2.0, 4.86, 30.68], [3.22, 2.09, 30.68], [3.22, 3.01, 29.41], [2.0, 3.94, 29.41], [2.0, 4.87, 28.15], [3.22, 2.1, 28.14], [3.23, 3.02, 26.78], [1.99, 3.93, 26.79], [2.01, 5.1, 25.83], [3.19, 2.02, 25.62], [2.0, 8.74, 38.06], [3.22, 9.43, 38.29], [3.22, 10.41, 37.08], [2.0, 0.22, 37.06], [2.0, 1.16, 35.74], [3.22, 9.48, 35.75], [3.22, 10.4, 34.49], [2.0, 0.24, 34.49], [2.0, 8.55, 33.22], [3.22, 9.48, 33.22], [3.22, 10.4, 31.95], [2.0, 0.24, 31.95], [2.0, 1.16, 30.68], [3.22, 9.48, 30.68], [3.22, 10.4, 29.41], [2.0, 0.24, 29.41], [2.0, 1.18, 28.16], [3.22, 9.48, 28.14], [3.23, 10.41, 26.86], [2.0, 0.22, 26.86], [2.0, 1.31, 25.85], [3.22, 9.44, 25.62]], "largest_force_eV_per_A": 0.183}, "notes_on_the_results": {"warnings": ["The joined cell has rearranged, moving an atom of O in Nb₂O₅ by 1.5 Å, and another search could end elsewhere.", "The crystals have begun to react or mix, and the values include that. These atoms have lost at least half of their shortest bonds to their own crystal, and are bonded to the other: 1 O of Nb₂O₅ (from Nb to B)."]}, "run_times": ["structure search with the learned potential PET-MAD and D3 (216 atoms): 577 s on 16 vCPUs (Intel Xeon).", "r²SCAN+rVV10 potentials and edges of a bulk crystal in our DFT code, 2 runs (2 to 14 atoms): 5 to 8 s each on 16 vCPUs (AMD EPYC, Intel Xeon).", "HSE06 band edges of a bulk crystal in our DFT code, 2 runs (2 to 14 atoms): 6 to 19 s each on 16 vCPUs (AMD EPYC, Intel Xeon).", "r²SCAN+rVV10 relaxation of a slab in our DFT code, 3 runs (84 to 216 atoms): 106 to 1,141 s each on 16 vCPUs (AMD EPYC, Intel Xeon).", "r²SCAN+rVV10 single point of a slab in our DFT code, 3 runs (84 to 216 atoms): 37 to 147 s each on 16 vCPUs (AMD EPYC)."]}